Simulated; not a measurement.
{"material": "Pnma GdScO₃(110) on I4₁/amd BaCu₂O₂(100)", "family": "junctions of semiconductors and insulators", "design": {"substrate": "BaCu2O2", "film": "GdScO3", "fit": 1}, "method": "One abrupt interface between two stoichiometric slabs in vacuum, at 0 K, with the film strained to the substrate. Indices are on the axes of each space group's standard setting. Each crystal was relaxed beforehand in r²SCAN+rVV10 in VASP. The learned potential PET-MAD ranked its faces and endings, and with D3 chose the arrangement, and but for magnetic metals and some other magnets set the film's thinning and inner displacements and each slab's far face, which DFT holds as they are. r²SCAN+rVV10 in our DFT code (PAW, 480 eV, dipole correction) relaxed up to 6 Å on each side of the interface, and the same atoms of each slab alone, for up to three pairs of endings. The values are those of the pair with the highest work of separation less the cost of its two cuts, which is the potential's less what the bare slabs gain in DFT. Band edges are those of the unstrained bulk crystals in HSE06, plus any spin–orbit shift from r²SCAN in VASP, lined up by the atoms' potentials in each slab's middle, and followed to the interface along any field there.", "check_against_measurements": {"summary": "The valence offsets were compared with published measurements on 103 pairs, whatever face was measured, and the conduction offsets on 40, many of them derived from measured gaps. They were 0.91 and 0.93 eV off (root mean square). Half of the valence offsets were within 0.38 eV, but 19 missed by over 1 eV, and the worst by 3.9 eV. Sorted afterwards, those with a face that is said to be made neutral by a partly filled plane, or with a warning of a field, did no better than predicting no change, and those with a gap of over 6 eV were about 1.2 eV off. The work and the dipole are unchecked. About a fifth of the library was added after this comparison: most of its magnets, ordered alloys and semimetals, every crystal of over 24 atoms, and those with Pr, Nd or a noble gas.", "properties": {"valence offset": {"bar": "missed, with a mean error in a change of 0.92 eV, against a bar of 0.35 and 1.76 for predicting no change", "least_change_taken_as_resolved": "0.95 eV"}, "conduction offset": {"bar": "missed, with a mean error in a change of 0.70 eV, against a bar of 0.35 and 1.42 for predicting no change", "least_change_taken_as_resolved": "0.95 eV"}}}, "known_limit": "Where our DFT code holds a lanthanide's 4f shell in the core, it uses pslibrary's PAW files with an added f projector. That projector was set by agreement with VASP, so a repeat in VASP isn't wholly independent. Our DFT code often warns that a k-mesh, which is shifted off Γ, lacks the crystal's symmetry. For 107 bulk crystals with that warning, the HSE06 gaps were within 0.1 eV of VASP's. Its effect on the slabs is untested.", "warnings": ["The 4f electrons of Gd are held in the core, as for a trivalent atom, by pslibrary's PAW files with an added f projector that was set by agreement with VASP.", "Nothing tests how far the two crystals would react in time, or whether this interface could be grown. Other faces, endings or oxygen contents can give very different values."], "caution": "Some of these results are doubtful; see the notes after them.", "substrate": {"formula": "BaCu2O2", "space_group": "I4_1/amd", "lattice_lengths_A": [5.693, 5.693, 10.027], "face": "(100)", "cells_in_the_ending": 1, "outer_planes_before_relaxing": "Cu, Ba₂Cu₂O₄ at 1.4 Å, Cu₂ at 2.8 Å (the cut goes through a plane of Cu₂, and leaves it partly filled, with Cu)", "on_the_relaxed_bare_face": "each element's outermost atom lies at a depth of 0.0 Å for Cu, 0.3 Å for O and 0.3 Å for Ba", "hse06_gap_eV": 2.58, "r2scan_rvv10_gap_without_spin_orbit_coupling_eV": 1.58, "spin_orbit_coupling_included": true, "bare_ionisation_energy_eV": 4.38, "bare_electron_affinity_eV": 1.8}, "film": {"formula": "GdScO3", "space_group": "Pnma", "lattice_lengths_A": [5.74, 7.91, 5.451], "face": "(110)", "cells_in_the_ending": 1, "outer_planes_before_relaxing": "Gd, O₂ at 0.4 Å, O at 0.9 Å, Sc₂ at 1.5 Å (the cut goes through a plane of GdO₄, and leaves it partly filled, with O₂)", "on_the_relaxed_bare_face": "each element's outermost atom lies at a depth of 0.0 Å for O, 0.0 Å for Gd and 1.1 Å for Sc", "note": "The lattice lengths are the unstrained crystal's, and the bare levels the strained film's.", "hse06_gap_eV": 6.28, "r2scan_rvv10_gap_without_spin_orbit_coupling_eV": 5.03, "spin_orbit_coupling_included": true, "bare_ionisation_energy_eV": 6.06, "bare_electron_affinity_eV": -0.22}, "fit": "1 cell of GdScO₃(110) on 1 of BaCu₂O₂(100), with [001] along [010], in 57.1 Å² and 150 atoms; the film is strained by +4.4% and +2.6% in the plane and −1.8% along its normal", "values": {"valence_offset_eV": -1.83, "conduction_offset_eV": 1.87, "work_of_separation_J_per_m2": 1.5, "shortest_distance_across_A": 1.87, "interface_dipole_eV": -0.15, "alignment": "straddling (type I), with the lower conduction edge in BaCu₂O₂ and the higher valence edge in BaCu₂O₂"}, "standard_errors": {}, "definitions": {"valence_offset_eV": "The film's valence edge less the substrate's.", "conduction_offset_eV": "The film's conduction edge less the substrate's.", "work_of_separation_J_per_m2": "The energy to part the interface into two relaxed slabs, with the film still strained.", "shortest_distance_across_A": "The shortest distance between an atom of the substrate and one of the film.", "interface_dipole_eV": "How far joining raises the film's levels against the substrate's, from where a common vacuum level puts them."}, "search": ["the learned potential PET-MAD, with D3's dispersion, relaxed 32 placings of 2 pairs of endings, and has a work of separation of 1.57 J/m² for this one", "BaCu₂O₂ ends, before relaxing and in one cell of its face, in Cu, Ba₂Cu₂O₄ at 1.4 Å, Cu₂ at 2.8 Å (the cut goes through a plane of Cu₂, and leaves it partly filled, with Cu)", "GdScO₃ ends, before relaxing and in one cell of its face, in Gd, O₂ at 0.4 Å, O at 0.9 Å, Sc₂ at 1.5 Å (the cut goes through a plane of GdO₄, and leaves it partly filled, with O₂)", "the potential has no spin, and was given Y in place of Gd"], "other_endings": ["in the same DFT with GdScO₃ ending in O₂, GdO at 0.7 Å, Sc₂ at 1.4 Å, GdO at 2.1 Å (the cut goes through a plane of GdO₃, and leaves it partly filled, with O₂), which ranks 0.19 J/m² behind: valence offset −1.42 eV, conduction offset +2.28 eV, dipole +1.70 eV and work of separation 1.41 J/m², with a bare ionisation energy of 7.50 eV for GdScO₃ and O–Cu nearest across (its joined cell's furthest atom, of O, moved 2.00 Å; less sure, for a rearranged joined cell and a rearranged bare slab)"], "bonding": "shortest distance across 1.87 Å (O–Cu, the film's atom first); contacts within 1.17 times their covalent radii and 0.7 Å of both atoms' shortest: O–Cu 1.8 per nm² at 1.87 Å, Sc–O 1.8 per nm² at 2.08 Å, Gd–O 1.8 per nm² at 2.20 Å, O–Ba 3.5 per nm² at 2.54–2.59 Å", "structure": {"cell_A": [[5.693, 0.0, 0.0], [0.0, 10.027, 0.0], [0.0, 0.0, 50.4]], "symbols": "Cu Ba Ba Cu Cu O O O O Cu Cu Ba Ba Cu Cu O O O O Cu Cu Ba Ba Cu Cu O O O O Cu Cu Ba Ba Cu Cu O O O O Cu Cu Ba Ba Cu Cu O O O O Cu Cu Ba Ba Cu Cu O O O O Cu Cu Ba Ba Cu Cu O O O O Cu Gd O O O Sc Sc O Gd O O O O Gd O Sc Sc O Gd O O O O Gd O Sc Sc O Gd O O O O Gd O Sc Sc O Gd O O O O Gd O Sc Sc O Gd O O O O Gd O Sc Sc O Gd O O O O Gd O Sc Sc O Gd O O O O Gd O Sc Sc O O O Gd", "substrate_atoms": 70, "positions_from_the_learned_potential_A": [[0.0, 0.52, 6.56], [2.85, 2.36, 6.93], [0.0, 5.03, 6.94], [1.42, 8.66, 6.96], [4.26, 8.65, 6.96], [5.69, 2.37, 6.94], [2.84, 4.83, 7.1], [2.84, 9.77, 7.14], [5.69, 7.54, 7.1], [2.85, 6.01, 8.46], [5.69, 1.6, 8.68], [5.69, 7.49, 9.83], [2.85, 9.96, 9.84], [4.27, 3.7, 9.78], [1.41, 3.7, 9.78], [2.85, 7.3, 9.78], [5.69, 0.15, 9.86], [5.69, 4.87, 9.79], [2.84, 2.54, 9.78], [5.69, 1.25, 11.28], [2.85, 6.27, 11.28], [2.85, 2.51, 12.71], [5.69, 5.01, 12.71], [1.42, 8.77, 12.71], [4.27, 8.77, 12.71], [5.69, 2.4, 12.71], [2.85, 5.12, 12.71], [2.85, 9.92, 12.71], [0.0, 7.62, 12.71], [2.85, 6.27, 14.13], [0.0, 1.25, 14.13], [0.0, 7.52, 15.55], [2.85, 0.0, 15.55], [4.27, 3.76, 15.55], [1.42, 3.76, 15.55], [2.85, 7.42, 15.55], [0.0, 0.1, 15.55], [5.69, 4.91, 15.55], [2.85, 2.61, 15.55], [0.0, 1.25, 16.98], [2.85, 6.27, 16.98], [2.85, 2.51, 18.4], [0.0, 5.01, 18.4], [1.42, 8.77, 18.4], [4.27, 8.77, 18.4], [5.69, 2.4, 18.4], [2.85, 5.12, 18.4], [2.85, 9.92, 18.4], [0.0, 7.62, 18.4], [2.84, 6.21, 19.85], [5.68, 1.33, 19.88], [5.68, 7.55, 21.18], [2.83, 9.97, 21.23], [4.27, 3.66, 21.26], [1.41, 3.66, 21.25], [2.83, 7.32, 21.3], [5.66, 0.18, 21.3], [5.69, 4.82, 21.16], [2.83, 2.52, 21.3], [5.61, 1.21, 22.81], [2.9, 6.12, 22.68], [2.7, 2.29, 24.31], [0.02, 5.25, 23.9], [1.49, 8.86, 24.41], [4.4, 8.85, 24.38], [5.58, 2.35, 24.24], [3.03, 5.03, 24.14], [2.92, 9.76, 25.15], [0.13, 7.94, 23.65], [5.39, 1.74, 25.94], [0.13, 4.37, 43.84], [1.18, 2.44, 43.84], [3.73, 4.18, 43.7], [5.16, 6.53, 43.39], [3.32, 5.99, 42.74], [0.34, 1.02, 42.76], [1.45, 4.82, 42.21], [2.84, 2.89, 42.11], [2.43, 7.7, 42.02], [5.05, 9.49, 41.77], [1.95, 0.78, 41.66], [5.13, 2.43, 41.63], [0.31, 7.41, 41.56], [4.2, 5.28, 41.1], [0.26, 4.23, 40.51], [3.18, 9.25, 40.81], [1.92, 3.09, 40.05], [0.36, 0.95, 39.73], [0.98, 6.07, 39.75], [4.22, 7.79, 39.58], [1.42, 8.99, 39.48], [3.85, 0.66, 39.28], [3.17, 5.8, 39.22], [4.84, 3.59, 38.93], [3.11, 2.52, 38.41], [0.26, 7.54, 38.41], [1.4, 1.38, 37.81], [3.01, 9.35, 37.53], [2.38, 4.38, 37.53], [4.85, 6.02, 37.32], [2.01, 7.33, 37.23], [5.23, 8.97, 37.02], [0.16, 3.99, 37.02], [4.25, 1.94, 36.73], [0.26, 0.79, 36.13], [3.11, 5.81, 36.13], [1.97, 9.68, 35.53], [0.36, 7.62, 35.25], [0.99, 2.65, 35.25], [4.21, 4.29, 35.04], [1.37, 5.6, 34.94], [3.83, 7.24, 34.74], [3.21, 2.27, 34.74], [4.81, 0.21, 34.45], [3.11, 9.09, 33.85], [0.26, 4.08, 33.85], [1.4, 7.95, 33.25], [3.01, 5.89, 32.97], [2.38, 0.92, 32.97], [4.85, 2.56, 32.76], [2.01, 3.87, 32.67], [5.23, 5.51, 32.46], [0.16, 0.54, 32.46], [4.25, 8.51, 32.17], [0.26, 7.36, 31.57], [3.11, 2.35, 31.57], [1.97, 6.26, 31.05], [0.35, 4.09, 30.82], [1.01, 9.2, 30.68], [4.29, 0.9, 30.49], [1.39, 2.11, 30.37], [3.86, 3.79, 30.24], [3.25, 8.93, 30.17], [4.73, 6.84, 29.93], [3.12, 5.64, 29.47], [0.36, 0.54, 29.19], [1.38, 4.56, 28.92], [3.11, 2.44, 28.48], [2.28, 7.37, 28.19], [4.81, 9.12, 28.31], [2.24, 0.33, 28.3], [5.22, 2.0, 27.78], [5.69, 7.05, 27.89], [4.29, 4.95, 27.83], [0.39, 3.92, 27.35], [3.21, 8.95, 27.05], [2.22, 3.24, 26.64], [0.76, 5.6, 26.3], [4.21, 7.4, 26.23], [2.91, 5.63, 26.24]], "relaxed_positions_A": [[0.0, 0.52, 6.56], [2.85, 2.36, 6.93], [0.0, 5.03, 6.94], [1.42, 8.66, 6.96], [4.26, 8.65, 6.96], [5.69, 2.37, 6.94], [2.84, 4.83, 7.1], [2.84, 9.77, 7.14], [5.69, 7.54, 7.1], [2.85, 6.01, 8.46], [5.69, 1.6, 8.68], [5.69, 7.49, 9.83], [2.85, 9.96, 9.84], [4.27, 3.7, 9.78], [1.41, 3.7, 9.78], [2.85, 7.3, 9.78], [5.69, 0.15, 9.86], [5.69, 4.87, 9.79], [2.84, 2.54, 9.78], [5.69, 1.25, 11.28], [2.85, 6.27, 11.28], [2.85, 2.51, 12.71], [5.69, 5.01, 12.71], [1.42, 8.77, 12.71], [4.27, 8.77, 12.71], [5.69, 2.4, 12.71], [2.85, 5.12, 12.71], [2.85, 9.92, 12.71], [0.0, 7.62, 12.71], [2.85, 6.27, 14.13], [0.0, 1.25, 14.13], [0.0, 7.52, 15.55], [2.85, 0.0, 15.55], [4.27, 3.76, 15.55], [1.42, 3.76, 15.55], [2.85, 7.42, 15.55], [0.0, 0.1, 15.55], [5.69, 4.91, 15.55], [2.85, 2.61, 15.55], [0.0, 1.25, 16.98], [2.85, 6.27, 16.98], [2.85, 2.51, 18.4], [0.0, 5.01, 18.4], [1.42, 8.77, 18.4], [4.27, 8.77, 18.4], [5.69, 2.4, 18.4], [2.85, 5.12, 18.4], [2.85, 9.92, 18.4], [0.0, 7.62, 18.4], [2.84, 6.22, 19.85], [5.69, 1.32, 19.87], [5.68, 7.56, 21.17], [2.83, 9.97, 21.24], [4.27, 3.67, 21.25], [1.42, 3.67, 21.24], [2.83, 7.33, 21.29], [5.69, 0.19, 21.3], [5.69, 4.83, 21.15], [2.84, 2.53, 21.3], [5.61, 1.23, 22.8], [2.91, 6.12, 22.66], [2.7, 2.29, 24.27], [0.04, 5.22, 23.88], [1.52, 8.83, 24.41], [4.41, 8.82, 24.38], [5.56, 2.35, 24.24], [3.03, 5.01, 24.11], [2.94, 9.74, 25.14], [0.17, 7.92, 23.66], [5.39, 1.79, 25.96], [0.11, 4.38, 43.89], [1.16, 2.45, 43.89], [3.72, 4.19, 43.75], [5.14, 6.54, 43.45], [3.31, 6.0, 42.79], [0.33, 1.03, 42.81], [1.44, 4.83, 42.26], [2.83, 2.9, 42.16], [2.41, 7.71, 42.07], [5.04, 9.51, 41.82], [1.93, 0.79, 41.71], [5.12, 2.44, 41.68], [0.3, 7.43, 41.62], [4.19, 5.29, 41.15], [0.25, 4.24, 40.56], [3.17, 9.26, 40.86], [1.91, 3.1, 40.1], [0.34, 0.96, 39.78], [0.96, 6.08, 39.8], [4.21, 7.8, 39.63], [1.41, 9.0, 39.53], [3.84, 0.67, 39.33], [3.16, 5.81, 39.27], [4.83, 3.6, 38.98], [3.1, 2.54, 38.46], [0.25, 7.55, 38.46], [1.39, 1.39, 37.87], [3.0, 9.36, 37.58], [2.37, 4.39, 37.58], [4.84, 6.03, 37.37], [1.99, 7.34, 37.28], [5.22, 8.98, 37.07], [0.15, 4.01, 37.07], [4.24, 1.95, 36.78], [0.25, 0.81, 36.18], [3.1, 5.82, 36.18], [1.95, 9.69, 35.59], [0.35, 7.63, 35.3], [0.98, 2.66, 35.3], [4.2, 4.3, 35.09], [1.35, 5.61, 35.0], [3.82, 7.25, 34.79], [3.2, 2.28, 34.79], [4.8, 0.22, 34.5], [3.1, 9.1, 33.9], [0.25, 4.09, 33.9], [1.39, 7.96, 33.31], [3.0, 5.9, 33.02], [2.37, 0.93, 33.02], [4.84, 2.57, 32.81], [1.99, 3.88, 32.72], [5.22, 5.52, 32.51], [0.15, 0.55, 32.51], [4.24, 8.52, 32.22], [0.25, 7.37, 31.62], [3.1, 2.36, 31.62], [1.92, 6.25, 31.06], [0.35, 4.12, 30.84], [0.97, 9.18, 30.7], [4.29, 0.94, 30.52], [1.39, 2.1, 30.42], [3.82, 3.82, 30.32], [3.23, 8.93, 30.18], [4.71, 6.83, 29.99], [3.11, 5.65, 29.49], [0.35, 0.54, 29.22], [1.42, 4.54, 28.91], [3.11, 2.45, 28.52], [2.32, 7.36, 28.21], [4.8, 9.14, 28.34], [2.22, 0.32, 28.34], [5.25, 2.01, 27.81], [5.7, 7.05, 27.94], [4.31, 4.94, 27.88], [0.42, 3.92, 27.34], [3.22, 8.96, 27.05], [2.24, 3.25, 26.62], [0.74, 5.6, 26.29], [4.24, 7.42, 26.25], [2.93, 5.62, 26.23]], "largest_force_eV_per_A": 0.066}, "notes_on_the_results": {"warnings": ["BaCu₂O₂'s bare levels, and so the dipole, are those of its partly filled plane, and may be far from a real surface's. So may the line-up, where the crystals hardly bond.", "In the slab of GdScO₃, the elements' potentials have shifted from the bulk's by amounts that differ by 0.40 eV, and their mean places its edges.", "GdScO₃'s bare levels, and so the dipole, are those of its partly filled plane, and may be far from a real surface's. So may the line-up, where the crystals hardly bond.", "Alone, the slab of BaCu₂O₂ has rearranged, moving an atom of Cu by 1.3 Å. Its bare levels are that slab's, and the work is measured against it."]}, "run_times": ["structure search with the learned potential PET-MAD and D3 (150 atoms): 338 s on 16 vCPUs (AMD EPYC).", "r²SCAN+rVV10 potentials and edges of a bulk crystal in our DFT code (10 atoms): 6 s on 16 vCPUs (AMD EPYC).", "HSE06 band edges of a bulk crystal in our DFT code (10 atoms): 7 s on 16 vCPUs (AMD EPYC).", "r²SCAN+rVV10 potentials and edges of a bulk crystal in our DFT code (20 atoms): 10 s on 16 vCPUs (AMD EPYC).", "HSE06 band edges of a bulk crystal in our DFT code (20 atoms): 62 s on 60 vCPUs (AMD EPYC).", "r²SCAN+rVV10 relaxation of a slab in our DFT code, 7 runs (80 to 150 atoms): 263 to 7,397 s each on 16 vCPUs (AMD EPYC, Intel Xeon).", "r²SCAN+rVV10 single point of a slab in our DFT code, 4 runs (80 to 150 atoms): 87 to 3,791 s each on 16 vCPUs (Intel Xeon).", "r²SCAN+rVV10 relaxation of a slab in our DFT code (70 atoms): 155 s on 16 vCPUs (Intel Xeon).", "r²SCAN+rVV10 single point of a slab in our DFT code (70 atoms): 51 s on 16 vCPUs (Intel Xeon)."]}